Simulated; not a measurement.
{"material": "I-42d CuInTe₂(110) on R-3m RbPrSe₂(10-14)", "family": "junctions of semiconductors and insulators", "design": {"substrate": "RbPrSe2", "film": "CuInTe2", "fit": 1}, "method": "One abrupt interface between two stoichiometric slabs in vacuum, at 0 K, with the film strained to the substrate. Indices are on the axes of each space group's standard setting. Each crystal was relaxed beforehand in r²SCAN+rVV10 in VASP. The learned potential PET-MAD ranked its faces and endings, and with D3 chose the arrangement, and but for magnetic metals and some other magnets set the film's thinning and inner displacements and each slab's far face, which DFT holds as they are. r²SCAN+rVV10 in our DFT code (PAW, 480 eV, dipole correction) relaxed up to 6 Å on each side of the interface, and the same atoms of each slab alone, for up to three pairs of endings. The values are those of the pair with the highest work of separation less the cost of its two cuts, which is the potential's less what the bare slabs gain in DFT. Band edges are those of the unstrained bulk crystals in HSE06, plus any spin–orbit shift from r²SCAN in VASP, lined up by the atoms' potentials in each slab's middle, and followed to the interface along any field there.", "check_against_measurements": {"summary": "The valence offsets were compared with published measurements on 103 pairs, whatever face was measured, and the conduction offsets on 40, many of them derived from measured gaps. They were 0.91 and 0.93 eV off (root mean square). Half of the valence offsets were within 0.38 eV, but 19 missed by over 1 eV, and the worst by 3.9 eV. Sorted afterwards, those with a face that is said to be made neutral by a partly filled plane, or with a warning of a field, did no better than predicting no change, and those with a gap of over 6 eV were about 1.2 eV off. The work and the dipole are unchecked. About a fifth of the library was added after this comparison: most of its magnets, ordered alloys and semimetals, every crystal of over 24 atoms, and those with Pr, Nd or a noble gas.", "properties": {"valence offset": {"bar": "missed, with a mean error in a change of 0.92 eV, against a bar of 0.35 and 1.76 for predicting no change", "least_change_taken_as_resolved": "0.95 eV"}, "conduction offset": {"bar": "missed, with a mean error in a change of 0.70 eV, against a bar of 0.35 and 1.42 for predicting no change", "least_change_taken_as_resolved": "0.95 eV"}}}, "known_limit": "Our DFT code often warns that a k-mesh, which is shifted off Γ, lacks the crystal's symmetry. For 107 bulk crystals with that warning, the HSE06 gaps were within 0.1 eV of VASP's. Its effect on the slabs is untested.", "warnings": ["The 4f electrons of Pr are held in the core, as for a trivalent atom, by pslibrary's PAW files with an added f projector that was set by agreement with VASP.", "In real RbPrSe₂, 4f levels can lie inside this gap, which may then be narrower, and neither code has them.", "Nothing tests how far the two crystals would react in time, or whether this interface could be grown. Other faces, endings or oxygen contents can give very different values."], "substrate": {"formula": "RbPrSe2", "space_group": "R-3m", "lattice_lengths_A": [4.378, 4.378, 23.768], "face": "(10-14)", "cells_in_the_ending": 1, "outer_planes_before_relaxing": "RbPrSe, Se at 0.4 Å", "on_the_relaxed_bare_face": "each element's outermost atom lies at a depth of 0.0 Å for Rb, 0.0 Å for Se and 0.4 Å for Pr", "hse06_gap_eV": 2.51, "r2scan_rvv10_gap_without_spin_orbit_coupling_eV": 2.19, "spin_orbit_coupling_included": true, "bare_ionisation_energy_eV": 4.96, "bare_electron_affinity_eV": 2.44}, "film": {"formula": "CuInTe2", "space_group": "I-42d", "lattice_lengths_A": [6.209, 6.209, 12.407], "face": "(110)", "cells_in_the_ending": 1, "outer_planes_before_relaxing": "CuInTe, Te at 0.3 Å, CuInTe at 2.3 Å, Te at 2.5 Å", "on_the_relaxed_bare_face": "each element's outermost atom lies at a depth of 0.0 Å for Te, 0.8 Å for In and 0.9 Å for Cu", "note": "The lattice lengths are the unstrained crystal's, and the bare levels the strained film's.", "hse06_gap_eV": 0.83, "r2scan_rvv10_gap_without_spin_orbit_coupling_eV": 0.46, "spin_orbit_coupling_included": true, "bare_ionisation_energy_eV": 4.99, "bare_electron_affinity_eV": 4.16}, "fit": "3 cells of CuInTe₂(110) on 4 of RbPrSe₂(10-14), with [1-10] along [1-210], in 164.6 Å² and 228 atoms; the film is strained by +1.0% and −0.3% in the plane and −0.4% along its normal", "values": {"valence_offset_eV": 1.24, "conduction_offset_eV": -0.44, "work_of_separation_J_per_m2": 0.44, "shortest_distance_across_A": 2.46, "interface_dipole_eV": 1.27, "alignment": "straddling (type I), with the lower conduction edge in CuInTe₂ and the higher valence edge in CuInTe₂"}, "standard_errors": {}, "definitions": {"valence_offset_eV": "The film's valence edge less the substrate's.", "conduction_offset_eV": "The film's conduction edge less the substrate's.", "work_of_separation_J_per_m2": "The energy to part the interface into two relaxed slabs, with the film still strained.", "shortest_distance_across_A": "The shortest distance between an atom of the substrate and one of the film.", "interface_dipole_eV": "How far joining raises the film's levels against the substrate's, from where a common vacuum level puts them."}, "search": ["the learned potential PET-MAD, with D3's dispersion, relaxed 32 placings, and has a work of separation of 0.46 J/m² for this one", "RbPrSe₂ ends, before relaxing and in one cell of its face, in RbPrSe, Se at 0.4 Å", "CuInTe₂ ends, before relaxing and in one cell of its face, in CuInTe, Te at 0.3 Å, CuInTe at 2.3 Å, Te at 2.5 Å", "the potential has no spin, and was given La in place of Pr"], "other_endings": [], "bonding": "shortest distance across 2.46 Å (Cu–Se, the film's atom first); contacts within 1.17 times their covalent radii and 0.7 Å of both atoms' shortest: Cu–Se 0.6 per nm² at 2.46 Å, In–Se 1.8 per nm² at 2.69–2.82 Å, Te–Pr 2.4 per nm² at 3.20–3.43 Å, Te–Rb 1.8 per nm² at 3.32–4.04 Å, Cu–Rb 0.6 per nm² at 4.12 Å", "structure": {"cell_A": [[-8.756, 0.0, 0.0], [-4.378, -18.796, 0.0], [0.0, 0.0, 56.0]], "symbols": "Se Rb Pr Se Se Rb Pr Se Se Rb Pr Se Se Rb Pr Se Se Rb Pr Se Se Rb Pr Se Se Rb Pr Se Se Rb Pr Se Se Rb Pr Se Se Rb Pr Se Se Rb Pr Se Se Rb Pr Se Se Rb Pr Se Se Rb Pr Se Se Rb Pr Se Se Rb Pr Se Se Rb Pr Se Se Rb Pr Se Se Rb Pr Se Se Rb Pr Se Se Rb Pr Se Se Rb Pr Se Se Rb Pr Se Se Rb Pr Se Te Cu In Te Te Cu In Te Te Cu In Te Te Cu In Te Te Cu In Te Te Cu In Te Te Cu In Te Te Cu In Te Te Cu In Te Te Cu In Te Te Cu In Te Te Cu In Te Te Cu In Te Te Cu In Te Te Cu In Te Te Cu In Te Te Cu In Te Te Cu In Te Te Cu In Te Te Cu In Te Te Cu In Te Te Cu In Te Te Cu In Te Te Cu In Te Te Cu In Te Te Cu In Te Te Cu In Te Te Cu In Te Te Cu In Te Te Cu In Te Te Cu In Te Te Cu In Te Te Cu In Te", "substrate_atoms": 96, "positions_from_the_learned_potential_A": [[-8.75, -7.62, 7.32], [-6.56, -0.92, 7.38], [-6.57, -5.71, 7.7], [-8.76, -3.61, 7.71], [-6.57, -5.57, 10.61], [-8.75, -8.22, 10.71], [-8.76, -3.47, 10.7], [-6.57, -1.44, 10.9], [-8.76, -3.47, 13.76], [-6.57, -6.12, 13.95], [-6.57, -1.42, 13.95], [-8.76, -8.77, 14.14], [-6.57, -1.43, 16.95], [-8.76, -4.08, 17.15], [-8.76, -8.78, 17.15], [-6.57, -6.73, 17.34], [-8.77, -8.76, 20.19], [-6.55, -1.92, 20.41], [-6.57, -6.67, 20.45], [-8.78, -4.66, 20.6], [-6.57, -6.5, 23.44], [-8.75, -9.53, 23.45], [-4.37, -4.42, 23.59], [-6.54, -2.26, 23.8], [-4.37, -7.62, 7.32], [-2.18, -0.92, 7.38], [-2.19, -5.71, 7.7], [-4.38, -3.61, 7.71], [-2.19, -5.57, 10.61], [-4.38, -8.22, 10.71], [-4.38, -3.47, 10.7], [-2.19, -1.44, 10.9], [-4.38, -3.47, 13.76], [-2.19, -6.12, 13.95], [-2.19, -1.42, 13.95], [-4.38, -8.77, 14.14], [-2.19, -1.43, 16.95], [-4.38, -4.08, 17.15], [-4.38, -8.78, 17.15], [-2.19, -6.73, 17.34], [-4.36, -8.76, 20.2], [-2.19, -1.96, 20.25], [-2.18, -6.7, 20.35], [-4.35, -4.66, 20.59], [-2.17, -6.57, 23.89], [-4.45, -9.45, 23.49], [-8.76, -4.39, 23.62], [-2.21, -2.5, 23.43], [-8.75, -17.02, 7.32], [-6.56, -10.32, 7.38], [-6.57, -15.11, 7.7], [-8.76, -13.01, 7.71], [-6.57, -14.96, 10.61], [-8.75, -17.62, 10.71], [-8.76, -12.87, 10.7], [-6.57, -10.83, 10.9], [-8.76, -12.86, 13.76], [-6.57, -15.52, 13.95], [-6.57, -10.82, 13.95], [-8.76, -18.17, 14.14], [-6.57, -10.83, 16.95], [-8.76, -13.48, 17.15], [-8.76, -18.18, 17.15], [-6.57, -16.13, 17.34], [-8.74, -18.16, 20.14], [-6.56, -11.45, 20.39], [-6.57, -16.13, 20.34], [-8.76, -14.03, 20.56], [-6.56, -16.11, 23.26], [-8.58, -18.51, 24.35], [-4.31, -14.19, 23.51], [-6.56, -12.21, 24.25], [-4.37, -17.02, 7.32], [-10.94, -10.32, 7.38], [-10.95, -15.11, 7.7], [-4.38, -13.01, 7.71], [-10.94, -14.96, 10.61], [-4.38, -17.62, 10.71], [-4.38, -12.87, 10.7], [-10.95, -10.83, 10.9], [-4.38, -12.86, 13.76], [-10.94, -15.52, 13.95], [-10.94, -10.82, 13.95], [-4.38, -18.17, 14.14], [-10.94, -10.83, 16.95], [-4.38, -13.48, 17.15], [-4.38, -18.18, 17.15], [-10.94, -16.13, 17.34], [-4.38, -18.17, 20.15], [-10.94, -11.46, 20.43], [-10.93, -16.15, 20.34], [-4.37, -14.03, 20.54], [-10.94, -16.24, 23.26], [-4.51, -18.61, 23.99], [-8.81, -14.19, 23.58], [-10.95, -12.18, 24.11], [-4.43, -2.76, 48.58], [-6.55, -1.59, 47.77], [-10.76, -14.2, 47.76], [-8.51, -2.85, 48.68], [-10.75, -18.3, 46.37], [-8.76, -16.58, 46.43], [-4.39, -16.84, 46.24], [-6.77, -5.76, 46.07], [-8.85, -2.68, 44.23], [-10.92, -13.67, 44.09], [-6.51, -1.12, 44.08], [-4.2, -2.7, 43.93], [-6.39, -5.83, 42.04], [-4.34, -16.81, 41.9], [-8.73, -16.8, 41.89], [-11.06, -18.38, 41.74], [-4.49, -2.71, 39.86], [-6.53, -1.15, 39.7], [-10.91, -13.67, 39.71], [-8.57, -2.7, 39.55], [-10.77, -18.36, 37.66], [-8.72, -16.81, 37.52], [-4.35, -16.8, 37.52], [-6.68, -5.85, 37.36], [-8.87, -2.71, 35.48], [-10.91, -13.68, 35.32], [-6.53, -1.14, 35.33], [-4.2, -2.7, 35.18], [-6.39, -5.83, 33.29], [-4.34, -16.81, 33.15], [-8.73, -16.8, 33.14], [-11.06, -18.38, 32.99], [-4.51, -2.6, 31.19], [-6.52, -1.01, 30.81], [-10.9, -13.63, 30.9], [-8.57, -2.61, 30.87], [-10.77, -18.5, 28.56], [-8.84, -16.76, 28.63], [-4.27, -16.81, 28.79], [-6.71, -5.74, 28.81], [-9.0, -3.16, 26.73], [-2.08, -1.57, 27.28], [-6.6, -1.87, 26.54], [-4.07, -3.02, 26.67], [-4.43, -15.29, 48.58], [-6.55, -14.12, 47.77], [-6.38, -7.93, 47.76], [-8.51, -15.38, 48.68], [-6.37, -12.03, 46.37], [-4.39, -10.32, 46.43], [-8.77, -10.57, 46.24], [-6.77, -18.29, 46.07], [-8.85, -15.21, 44.23], [-6.54, -7.4, 44.09], [-6.51, -13.65, 44.08], [-4.2, -15.24, 43.93], [-6.39, -18.36, 42.04], [-8.72, -10.55, 41.9], [-4.35, -10.53, 41.89], [-6.68, -12.11, 41.74], [-4.49, -15.24, 39.86], [-6.53, -13.68, 39.7], [-6.53, -7.4, 39.71], [-8.57, -15.24, 39.55], [-6.39, -12.1, 37.66], [-4.34, -10.55, 37.52], [-8.73, -10.53, 37.52], [-6.68, -18.38, 37.36], [-8.87, -15.24, 35.48], [-6.53, -7.41, 35.32], [-6.53, -13.67, 35.33], [-4.2, -15.24, 35.18], [-6.39, -18.36, 33.29], [-8.72, -10.55, 33.15], [-4.35, -10.53, 33.14], [-6.68, -12.11, 32.99], [-4.47, -15.24, 31.1], [-6.56, -13.7, 30.93], [-6.55, -7.46, 31.01], [-8.61, -15.28, 30.76], [-6.39, -12.02, 28.98], [-4.29, -10.54, 28.83], [-8.76, -10.52, 28.85], [-6.7, -18.26, 28.59], [-8.91, -15.13, 26.62], [-10.88, -13.47, 26.22], [-6.63, -13.49, 26.62], [-4.22, -15.04, 26.6], [-8.81, -9.03, 48.58], [-2.17, -7.85, 47.77], [-2.01, -1.66, 47.76], [-4.13, -9.11, 48.68], [-1.99, -5.77, 46.37], [-8.76, -4.05, 46.43], [-4.39, -4.31, 46.24], [-11.15, -12.03, 46.07], [-4.47, -8.94, 44.23], [-2.16, -1.13, 44.09], [-2.13, -7.38, 44.08], [-8.57, -8.97, 43.93], [-10.77, -12.1, 42.04], [-4.34, -4.28, 41.9], [-8.73, -4.27, 41.89], [-2.3, -5.85, 41.74], [-8.87, -8.98, 39.86], [-2.15, -7.41, 39.7], [-2.16, -1.14, 39.71], [-4.2, -8.97, 39.55], [-2.01, -5.83, 37.66], [-8.72, -4.28, 37.52], [-4.35, -4.27, 37.52], [-11.06, -12.11, 37.36], [-4.49, -8.98, 35.48], [-2.15, -1.15, 35.32], [-2.16, -7.4, 35.33], [-8.57, -8.97, 35.18], [-10.77, -12.1, 33.29], [-4.34, -4.28, 33.15], [-8.73, -4.27, 33.14], [-2.3, -5.85, 32.99], [-8.89, -8.98, 31.17], [-2.17, -7.45, 31.0], [-2.17, -1.08, 30.93], [-4.2, -8.98, 30.85], [-2.0, -5.93, 28.97], [-8.82, -4.29, 29.0], [-4.3, -4.4, 29.09], [-11.04, -12.1, 28.52], [-4.43, -9.04, 26.78], [-6.39, -7.59, 27.17], [-2.22, -7.45, 26.54], [-8.53, -8.81, 26.68]], "relaxed_positions_A": [[-8.75, -7.62, 7.32], [-6.56, -0.92, 7.38], [-6.57, -5.71, 7.7], [-8.76, -3.61, 7.71], [-6.57, -5.57, 10.61], [-8.75, -8.22, 10.71], [-8.76, -3.47, 10.7], [-6.57, -1.44, 10.9], [-8.76, -3.47, 13.76], [-6.57, -6.12, 13.95], [-6.57, -1.42, 13.95], [-8.76, -8.77, 14.14], [-6.57, -1.43, 16.95], [-8.76, -4.08, 17.15], [-8.76, -8.78, 17.15], [-6.57, -6.73, 17.34], [-8.77, -8.75, 20.18], [-6.55, -1.92, 20.4], [-6.57, -6.67, 20.44], [-8.79, -4.67, 20.58], [-6.58, -6.5, 23.39], [-8.76, -9.54, 23.43], [-4.36, -4.44, 23.53], [-6.53, -2.33, 23.77], [-4.37, -7.62, 7.32], [-2.18, -0.92, 7.38], [-2.19, -5.71, 7.7], [-4.38, -3.61, 7.71], [-2.19, -5.57, 10.61], [-4.38, -8.22, 10.71], [-4.38, -3.47, 10.7], [-2.19, -1.44, 10.9], [-4.38, -3.47, 13.76], [-2.19, -6.12, 13.95], [-2.19, -1.42, 13.95], [-4.38, -8.77, 14.14], [-2.19, -1.43, 16.95], [-4.38, -4.08, 17.15], [-4.38, -8.78, 17.15], [-2.19, -6.73, 17.34], [-4.36, -8.75, 20.18], [-2.19, -1.96, 20.24], [-2.19, -6.7, 20.29], [-4.35, -4.68, 20.57], [-2.18, -6.55, 23.88], [-4.45, -9.46, 23.47], [-8.78, -4.41, 23.56], [-2.21, -2.52, 23.4], [-8.75, -17.02, 7.32], [-6.56, -10.32, 7.38], [-6.57, -15.11, 7.7], [-8.76, -13.01, 7.71], [-6.57, -14.96, 10.61], [-8.75, -17.62, 10.71], [-8.76, -12.87, 10.7], [-6.57, -10.83, 10.9], [-8.76, -12.86, 13.76], [-6.57, -15.52, 13.95], [-6.57, -10.82, 13.95], [-8.76, -18.17, 14.14], [-6.57, -10.83, 16.95], [-8.76, -13.48, 17.15], [-8.76, -18.18, 17.15], [-6.57, -16.13, 17.34], [-8.75, -18.16, 20.13], [-6.57, -11.44, 20.38], [-6.57, -16.15, 20.33], [-8.76, -14.04, 20.55], [-6.55, -16.14, 23.24], [-8.6, -18.54, 24.29], [-4.32, -14.22, 23.47], [-6.56, -12.26, 24.22], [-4.37, -17.02, 7.32], [-10.94, -10.32, 7.38], [-10.95, -15.11, 7.7], [-4.38, -13.01, 7.71], [-10.94, -14.96, 10.61], [-4.38, -17.62, 10.71], [-4.38, -12.87, 10.7], [-10.95, -10.83, 10.9], [-4.38, -12.86, 13.76], [-10.94, -15.52, 13.95], [-10.94, -10.82, 13.95], [-4.38, -18.17, 14.14], [-10.94, -10.83, 16.95], [-4.38, -13.48, 17.15], [-4.38, -18.18, 17.15], [-10.94, -16.13, 17.34], [-4.38, -18.16, 20.14], [-10.94, -11.45, 20.42], [-10.93, -16.16, 20.32], [-4.37, -14.04, 20.53], [-10.95, -16.25, 23.24], [-4.5, -18.63, 23.96], [-8.81, -14.23, 23.53], [-10.95, -12.22, 24.06], [-4.43, -2.77, 48.57], [-6.55, -1.59, 47.76], [-10.76, -14.2, 47.75], [-8.51, -2.85, 48.68], [-10.75, -18.3, 46.36], [-8.77, -16.58, 46.42], [-4.39, -16.84, 46.24], [-6.77, -5.76, 46.06], [-8.85, -2.68, 44.22], [-10.92, -13.67, 44.08], [-6.51, -1.12, 44.07], [-4.2, -2.71, 43.92], [-6.39, -5.84, 42.03], [-4.34, -16.81, 41.89], [-8.73, -16.8, 41.88], [-11.06, -18.38, 41.73], [-4.49, -2.71, 39.85], [-6.53, -1.15, 39.69], [-10.91, -13.67, 39.7], [-8.58, -2.71, 39.55], [-10.77, -18.37, 37.66], [-8.72, -16.81, 37.51], [-4.35, -16.8, 37.51], [-6.68, -5.85, 37.36], [-8.87, -2.71, 35.48], [-10.91, -13.68, 35.32], [-6.54, -1.14, 35.32], [-4.2, -2.71, 35.17], [-6.39, -5.84, 33.28], [-4.34, -16.81, 33.14], [-8.73, -16.8, 33.13], [-11.06, -18.38, 32.98], [-4.51, -2.61, 31.18], [-6.52, -1.03, 30.81], [-10.91, -13.63, 30.88], [-8.57, -2.61, 30.85], [-10.75, -18.51, 28.56], [-8.84, -16.76, 28.62], [-4.27, -16.83, 28.75], [-6.72, -5.73, 28.81], [-9.01, -3.17, 26.69], [-2.08, -1.59, 27.29], [-6.6, -1.91, 26.53], [-4.06, -3.03, 26.64], [-4.43, -15.3, 48.57], [-6.55, -14.12, 47.76], [-6.39, -7.93, 47.75], [-8.51, -15.38, 48.68], [-6.37, -12.03, 46.36], [-4.39, -10.32, 46.42], [-8.77, -10.57, 46.24], [-6.77, -18.29, 46.06], [-8.85, -15.21, 44.22], [-6.54, -7.4, 44.08], [-6.51, -13.65, 44.07], [-4.2, -15.24, 43.92], [-6.39, -18.37, 42.03], [-8.72, -10.55, 41.89], [-4.35, -10.54, 41.88], [-6.68, -12.11, 41.73], [-4.49, -15.24, 39.85], [-6.53, -13.68, 39.69], [-6.54, -7.41, 39.7], [-8.58, -15.24, 39.55], [-6.39, -12.1, 37.66], [-4.34, -10.55, 37.51], [-8.73, -10.54, 37.51], [-6.68, -18.38, 37.36], [-8.87, -15.24, 35.48], [-6.53, -7.41, 35.32], [-6.54, -13.67, 35.32], [-4.2, -15.24, 35.17], [-6.39, -18.37, 33.28], [-8.72, -10.55, 33.14], [-4.35, -10.54, 33.13], [-6.68, -12.11, 32.98], [-4.48, -15.26, 31.08], [-6.55, -13.7, 30.92], [-6.54, -7.47, 31.0], [-8.6, -15.28, 30.75], [-6.37, -12.03, 28.95], [-4.29, -10.54, 28.82], [-8.76, -10.55, 28.83], [-6.71, -18.28, 28.55], [-8.91, -15.14, 26.59], [-10.87, -13.46, 26.18], [-6.62, -13.53, 26.59], [-4.21, -15.04, 26.57], [-8.81, -9.03, 48.57], [-2.17, -7.86, 47.76], [-2.01, -1.67, 47.75], [-4.13, -9.12, 48.68], [-2.0, -5.77, 46.36], [-8.77, -4.05, 46.42], [-4.39, -4.31, 46.24], [-11.15, -12.03, 46.06], [-4.47, -8.95, 44.22], [-2.16, -1.14, 44.08], [-2.14, -7.39, 44.07], [-8.58, -8.97, 43.92], [-10.77, -12.1, 42.03], [-4.34, -4.28, 41.89], [-8.73, -4.27, 41.88], [-2.3, -5.85, 41.73], [-8.87, -8.98, 39.85], [-2.15, -7.41, 39.69], [-2.16, -1.14, 39.7], [-4.2, -8.97, 39.55], [-2.01, -5.84, 37.66], [-8.72, -4.28, 37.51], [-4.35, -4.27, 37.51], [-11.06, -12.11, 37.36], [-4.49, -8.98, 35.48], [-2.15, -1.15, 35.32], [-2.16, -7.41, 35.32], [-8.58, -8.97, 35.17], [-10.77, -12.1, 33.28], [-4.34, -4.28, 33.14], [-8.73, -4.27, 33.13], [-2.3, -5.85, 32.98], [-8.88, -8.99, 31.16], [-2.16, -7.47, 31.01], [-2.17, -1.08, 30.92], [-4.19, -8.99, 30.84], [-1.98, -5.94, 28.97], [-8.83, -4.28, 28.97], [-4.28, -4.41, 29.08], [-11.05, -12.1, 28.5], [-4.45, -9.06, 26.76], [-6.38, -7.62, 27.26], [-2.23, -7.46, 26.55], [-8.51, -8.81, 26.67]], "largest_force_eV_per_A": 0.029}, "run_times": ["structure search with the learned potential PET-MAD and D3 (228 atoms): 550 s on 16 vCPUs (AMD EPYC).", "r²SCAN+rVV10 potentials and edges of a bulk crystal in our DFT code, 2 runs (4 to 8 atoms): 6 to 7 s each on 16 vCPUs (AMD EPYC).", "HSE06 band edges of a bulk crystal in our DFT code (4 atoms): 21 s on 16 vCPUs (AMD EPYC).", "HSE06 band edges of a bulk crystal in our DFT code (8 atoms): 14 s on 16 vCPUs (AMD EPYC).", "r²SCAN+rVV10 relaxation of a slab in our DFT code (228 atoms): 989 s on 60 vCPUs (Intel Xeon).", "r²SCAN+rVV10 single point of a slab in our DFT code (228 atoms): 940 s on 60 vCPUs (Intel Xeon).", "r²SCAN+rVV10 relaxation of a slab in our DFT code, 2 runs (96 to 132 atoms): 293 to 418 s each on 16 vCPUs (Intel Xeon).", "r²SCAN+rVV10 single point of a slab in our DFT code, 2 runs (96 to 132 atoms): 302 to 309 s each on 16 vCPUs (Intel Xeon).", "r²SCAN+rVV10 relaxation of a slab in our DFT code, with no result as it stopped with an error, 2 runs: 624 to 646 s each on 16 vCPUs (Intel Xeon)."]}